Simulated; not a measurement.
{"property": "local vibrational modes of a defect", "host": "monoclinic HfO₂", "formula": "HfO2", "defect": "Sn on a site of Hf paired with an interstitial N", "symbol": "Sn_Hf–N_i", "charge": "+2", "space_group_of_the_host": "P2_1/c", "series": ["Local modes of an interstitial N paired with another defect, in monoclinic HfO₂", "Local modes of Sn_Hf–N_i in monoclinic HfO₂, by charge", "Local modes of Sn_Hf–N_i(+2) across hosts"], "method": "Every value is calculated by DFT, and not measured, in the plane-wave PAW program VASP 6.6.1, and is in the meta-GGA r²SCAN unless it's under another method's name. The cell has 96 sites, on the lattice of r²SCAN in our DFT code, with one mean-value k-point, a cutoff of 500 eV and the PAW files Hf_sv_GW, N_GW_new, O_GW_new and Sn_d. Its charge has a uniform background, and its forces no correction for that. Each run began with a rough one in PBEsol, from neutral atoms, whose mismatch in charge can set off a BRMIX warning there. The form and spin that it starts from were the lowest at this charge in HSE06, in a search of many sites, shapes and spins in our DFT code, on an earlier build, in which this charge is stable for some Fermi levels. That leaves out states whose carrier spreads into the host's bands. Such a search misses a lower form in about 4% of cases. r²SCAN relaxed that start, and moved the light atom (N#1) by ±0.02 Å along three axes. The other force constants began as the perfect supercell's in r²SCAN, with guessed springs for new bonds. Those that a local mode needs were then calculated, by further moves along it, until at least 95% of it lay along calculated moves. That analysis is by our own code. To compare methods, the screened hybrid HSE06 and the GGAs PBEsol and RPBE were each set to relax the defect in that cell, and to move it there along the highest of those modes, up to three (only the highest of a degenerate set), allowing for a small change in their shape. All keep that one lattice. Each method's own would change its values. There is no dispersion term, spin–orbit coupling, temperature or zero-point expansion of the lattice.", "lab_check": "For modes of heavier atoms, r²SCAN passed a check against 45 measured lines in semiconductors, with none in an oxide. It found no mode for one. Its harmonic values of the rest were 2.0% off on average and 9% at worst, and its changes between defects in one host were 8% off, with the right sign in 269 of the 270 that were over 3%. HSE06 was about 2% off, and PBEsol and RPBE 3 to 4% too low. Over both H and heavier atoms, 45 isotope shifts were 4.6% off. Most of the measured lines were read in abstracts, reviews and tables, and no mode in a gap of the host's bands was among them.", "known_error": "In 95 defects in oxides, nitrides and other crystals with wide gaps, a cell of about twice this size changed local modes by 0.5% on average and 2.6% at most, but for one that relaxed otherwise. A 2×2×2 k-mesh changed those of about 120 defects by 0.2% on average and 3% at most. Harder PAW files at 950 eV changed 115 defects' modes by 0.5% on average and 7% at most. Moving every atom changed three defects' by at most 0.2%. A mode near a band's edge can count as local in one cell and not in another, and one can be missed if it's weakly localised, above all in a gap, or if it lies mostly on a displaced neighbour. Under 1,000 cm⁻¹ HSE06's values, which come from its forces, are now and then rough. ", "definitions": "A local mode here lies outside the perfect crystal's phonon bands (over 1% above their top, or in a gap and 2.5% clear of them), and has at least 30% of its kinetic energy on the light atoms and their neighbours. The defect's other atoms may have modes of their own, which are given apart, and only where they were calculated and lie over 2% above the bands. The point group is that of the atoms within about 3 Å of the defect, to 0.05 Å. Modes that it makes degenerate are given as one, at their mean, since the cell's shape and its k-points can split them, and can lower the point group too. Wavenumbers are harmonic unless they're called anharmonic, and are for each element's commonest isotope. Whether a mode shows in infrared absorption or Raman scattering isn't calculated. A light atom's force constants and own wavenumbers are with every other atom held, along its three principal axes, and aren't lines of a spectrum. Its quartiles are those of the wavenumbers among which its kinetic energy along that axis is shared once all atoms move. Inside the host's bands these are rough, since they rest mostly on the perfect crystal's force constants, and are no sharp lines. A small v is a vacancy.", "structure_in_r²SCAN": {"shape": "One N lies between the sites, with 2 O at 1.35 to 1.38 Å and 4 Hf at 2.39 to 2.94 Å. One Sn lies on a 7-fold site of Hf, with 7 O at 2.03 to 2.49 Å. Those two atoms are 3.30 Å apart.", "point_group": "C1", "atoms_Å": {"N#1": "0.000 0.000 0.000", "O#2": "0.345 -0.884 -0.965", "O#3": "0.643 1.197 -0.264", "Hf#4": "-1.268 -0.384 1.992", "Hf#5": "2.344 0.004 -1.090", "Hf#6": "-0.936 -2.693 -0.523", "Hf#7": "-1.023 2.692 -0.595", "Sn#8": "-0.432 -0.307 -3.257"}, "largest_force_left_eV/Å": 0.008}, "electrons_in_r²SCAN": {"net_spin_μB": 1, "moments_in_the_atoms'_spheres_μB": {"N#1": 0.55, "O#2": 0.12, "O#3": 0.09}, "least_gap_within_one_spin_at_the_k_point_eV": 2.87, "energies_of_other_net_spins_above_it_unrelaxed_eV": {"3 μB": 4.37}}, "top_of_the_host's_phonon_bands_in_r²SCAN": "820 cm⁻¹, from the force constants of a perfect cell of 144 sites. Those lack the long-range field of the longest longitudinal optical waves, which may lie higher, or in a gap. Without that field a gap among the optical bands can also close, and a mode in it then isn't listed.", "local_modes": [{"r²SCAN_wavenumber_cm⁻¹": 1109, "degeneracy": 1, "lies": "35% above the host's phonon bands", "shares_of_its_kinetic_energy": {"N#1": 0.63, "O#2": 0.26, "O#3": 0.1}, "moves_for_a_longest_of_1": {"N#1": "-0.58 0.05 0.81", "O#2": "0.23 -0.28 -0.48", "O#3": "0.22 0.25 -0.17"}, "changes_of_bonds_with_those_moves": {"N#1–O#2": 1.34, "N#1–O#3": 0.73, "N#1–Hf#4": -0.98, "N#1–Hf#5": 0.87}, "isotopes_in_r²SCAN": [{"change": "¹⁵N in place of ¹⁴N at N#1", "wavenumber_cm⁻¹": 1085, "shift_cm⁻¹": -23.5}, {"change": "¹⁸O in place of ¹⁶O at O#2", "wavenumber_cm⁻¹": 1093, "shift_cm⁻¹": -15.7}], "by_method_cm⁻¹": {"r²SCAN": 1109, "HSE06": 1190, "PBEsol": 1097, "RPBE": 1079}, "methods'_range_as_%_of_their_mean": 9.9}, {"r²SCAN_wavenumber_cm⁻¹": 926, "degeneracy": 1, "lies": "13% above the host's phonon bands", "motion": "N#1 moves to and fro between O#2 and O#3, lengthening one distance as it shortens the other: an asymmetric stretch.", "shares_of_its_kinetic_energy": {"N#1": 0.62, "O#3": 0.2, "O#2": 0.12}, "moves_for_a_longest_of_1": {"N#1": "-0.26 -0.96 -0.10", "O#2": "-0.01 0.35 0.21", "O#3": "0.24 0.46 -0.13"}, "changes_of_bonds_with_those_moves": {"N#1–O#2": -1.01, "N#1–O#3": 1.47, "N#1–Hf#4": -0.21, "N#1–Hf#5": 0.2, "N#1–Hf#6": -1.0, "N#1–Hf#7": 0.78}, "isotopes_in_r²SCAN": [{"change": "¹⁵N in place of ¹⁴N at N#1", "wavenumber_cm⁻¹": 906, "shift_cm⁻¹": -19.1}], "by_method_cm⁻¹": {"r²SCAN": 926, "HSE06": 1038, "PBEsol": 934, "RPBE": 894}, "methods'_range_as_%_of_their_mean": 15.2}], "light_atoms_in_r²SCAN": [{"atom": "N#1", "neighbours_Å": {"O#2": 1.353, "O#3": 1.384, "Hf#4": 2.393, "Hf#5": 2.585, "Hf#6": 2.898, "Hf#7": 2.94}, "principal_axes": [{"axis": "0.59 -0.01 -0.80", "force_constant_eV/Å²": 43.4, "own_wavenumber_cm⁻¹": 918, "quartiles_cm⁻¹": [370, 1110, 1110]}, {"axis": "-0.21 -0.97 -0.14", "force_constant_eV/Å²": 29.9, "own_wavenumber_cm⁻¹": 762, "quartiles_cm⁻¹": [320, 930, 930]}, {"axis": "0.78 -0.25 0.58", "force_constant_eV/Å²": 4.49, "own_wavenumber_cm⁻¹": 295, "quartiles_cm⁻¹": [210, 240, 310]}]}], "bonds_by_method_Å": {"mean from N#1 to O#2 and O#3": {"r²SCAN": 1.368, "HSE06": 1.347, "PBEsol": 1.365, "RPBE": 1.378}}, "host_crystal": {"primitive_cell_Å": ["5.1136 0.0000 -0.0068", "0.0000 5.1816 0.0000", "-0.8647 0.0000 5.2237"], "supercell_matrices": {"96 sites": [[0, 0, -2], [2, 0, 1], [-1, -2, 0]]}}, "run_times": ["r²SCAN relaxation, force constants and local modes, in VASP, in the small cell (97 atoms): 3,639 s on 32 vCPUs (Intel Xeon).", "HSE06 relaxation and displacements, in VASP, in the small cell (97 atoms): 8,401 s on 32 vCPUs (AMD EPYC).", "PBEsol relaxation and displacements, in VASP, in the small cell (97 atoms): 925 s on 32 vCPUs (AMD EPYC).", "RPBE relaxation and displacements, in VASP, in the small cell (97 atoms): 1,305 s on 32 vCPUs (AMD EPYC).", "r²SCAN single point at another spin, in VASP, in the small cell (97 atoms): 204 s on 32 vCPUs (AMD EPYC)."]}